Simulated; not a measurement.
{"property": "nucleation of a metal on a surface: a small cluster, flat against heaped", "metal": "Co", "atoms": 2, "substrate": "graphene", "series": ["Co clusters on graphene, by the number of atoms", "Clusters of 2 atoms on graphene, by the metal", "Clusters of 2 Co atoms, by the substrate"], "slab": "It's one free-standing layer. Its cell has 50 atoms.", "method": "Plane-wave PAW DFT, with a dipole correction, a 4×4 k-mesh and 0.05 eV of Gaussian smearing, from which the energies are extrapolated to none. r²SCAN+rVV10 (cutoff 510 eV) chose the structures. PBEsol (420 eV) and rev-vdW-DF2 (420 eV) relaxed those again wherever they give a value, with no wider search. Each of these has its own lattice constant. In the DFT code each final energy had a search for lower electronic states with collinear spins, which doesn't try every magnetic order. There is no spin–orbit, zero-point or thermal term, and no vibrations were calculated. The free atom is in each method's lowest state, which needn't be the real atom's.", "search": "The learned potentials PET-MAD-S v1.6.0 and PET-OMat-S v1.0.0 (with D3) and a third one relaxed 350 random, grown and altered starts, and any that split or came within 4.3 Å of its periodic image was dropped. r²SCAN+rVV10 at 450 eV on a 2×2 k-mesh shifted off Γ began to relax 16 of their low structures, and went on with 7, of which 3 had the full settings. A potential also chose some of the relaxations' steps, but every structure here ends on DFT's own forces (at most 0.06 eV/Å, or 0.08 in the other relaxed methods).", "definitions": "A cluster is heaped if an atom sits on top of others, or stands over 1.2 Å above one and clearly further from the slab, so an upright one counts. Any other is called flat, and can be tilted, puckered or even three-dimensional. Either may be a saddle. One under which a bond of the slab has parted counts apart, as reacted. Reactions, alloying and defects weren't searched for. But for their difference, the energies are of the lower of flat and heaped, and a positive binding is a gain.", "known_errors": "This method missed our own marks against measurements. In r²SCAN+rVV10, dimers' binding on metals had a median error of 47% (0.09 eV; always guessing the measured median gives 34%), too strong in 6 of 14, with the right sign in 10 of 11 changes over 0.1 eV. Lone atoms' binding, nearly all on metals, had a median error of 26% (0.53 eV; always guessing the measured median gives 15%), too strong in 21 of 26, with the right sign in 48 of 62 changes over 0.1 eV. Whether the flat cluster of six is the lower gave the observed wetting in 50 of 59 pairs, and wrongly said 'wets' in 9 and 'does not wet' in 0, while guessing that metals alone are wetted gets 50. No nitride, silica or passivated face was among these. A search of twice the effort from another seed, on 25 random pairs of this sort, ended over 0.1 eV lower for 8 of 129 structures and as much higher for 1 (by at most 1.2 eV, or 11% of that one's binding against free atoms). It found 6 forms that the first hadn't, and missed 3. With a denser mesh (and a metal one layer thicker) or a wider sheet, the binding per atom of 12 clusters of four against free atoms moved by at most 0.09 eV (2%). Heaped less flat moved by at most 0.11 eV (10% of its mean size), but for one case whose new search missed the lowest heap, by 2.0 eV.", "energies_eV": {"heaped less flat, for the whole cluster (positive if flat is lower)": {"r²SCAN+rVV10": -0.55, "PBEsol": -0.57, "rev-vdW-DF2": -0.6}, "binding per atom, against lone adatoms": {"r²SCAN+rVV10": 0.93, "PBEsol": 0.65, "rev-vdW-DF2": 0.89}, "binding of the last atom, against a lone adatom": {"r²SCAN+rVV10": 1.87, "PBEsol": 1.3, "rev-vdW-DF2": 1.77}, "energy per atom over the bulk metal": {"r²SCAN+rVV10": 3.15, "PBEsol": 3.41, "rev-vdW-DF2": 3.13}, "binding per atom, against free atoms": {"r²SCAN+rVV10": 1.74, "PBEsol": 2.41, "rev-vdW-DF2": 2.04}}, "agreement_on_the_sign": {"heaped less flat, for the whole cluster (positive if flat is lower)": "all 3 methods agree", "binding per atom, against lone adatoms": "all 3 methods agree"}, "structures_in_r²SCAN+rVV10": {"surface_cell_ang": [[12.27, 0.0], [6.14, 10.63]], "flat": {"shape": "a line", "raised_atoms": 0, "distances_between_neighbours_ang": [2.31], "each_atom's_nearest_in_the_slab_ang": ["C 2.08, C 2.15, C 2.16, C 2.24, C 2.26, C 2.30", "C 2.12"], "heights_over_the_clean_slab's_highest_atom_but_H_ang": [1.58, 2.14], "largest_move_of_a_slab_atom_but_H_ang": 0.12, "bader_charge_e": 0.66, "atoms'_Hirshfeld_moments_muB": [2.0, 2.4], "moment_of_the_cell_muB": 4.0, "work_function_eV": 4.03, "binding_within_the_cluster_lifted_off_and_frozen_eV": 1.95, "binding_of_that_frozen_cluster_to_the_slab_eV": 0.98, "distance_to_its_periodic_image_ang": 10.3, "atoms_from_its_middle_ang": ["Co 0.93 0.63 -0.28", "Co -0.93 -0.63 0.28"], "nearest_slab_atoms_ang": ["C -0.11 0.02 -1.98", "C -1.34 -0.69 -1.80", "C -0.11 1.45 -1.97", "C 1.13 -0.70 -1.97", "C 1.12 2.16 -1.91", "C 2.36 0.02 -1.91", "C 2.36 1.44 -1.88", "C -1.34 -2.12 -1.81", "C -2.58 0.03 -1.84", "C -0.10 -2.82 -1.87", "C -1.35 2.16 -1.92", "C 1.12 -2.12 -1.92", "C 1.12 3.58 -1.86", "C 3.59 -0.69 -1.88"]}, "heaped": {"shape": "a line", "raised_atoms": 1, "distances_between_neighbours_ang": [2.14], "each_atom's_nearest_in_the_slab_ang": ["C 4.04", "C 2.18, C 2.18, C 2.18, C 2.18, C 2.18, C 2.18"], "heights_over_the_clean_slab's_highest_atom_but_H_ang": [3.76, 1.62], "largest_move_of_a_slab_atom_but_H_ang": 0.03, "bader_charge_e": 0.34, "atoms'_Hirshfeld_moments_muB": [2.5, 1.6], "moment_of_the_cell_muB": 4.0, "work_function_eV": 4.06, "binding_within_the_cluster_lifted_off_and_frozen_eV": 2.01, "binding_of_that_frozen_cluster_to_the_slab_eV": 1.47, "distance_to_its_periodic_image_ang": 12.3, "atoms_from_its_middle_ang": ["Co 0.00 0.00 1.07", "Co 0.00 0.00 -1.07"], "nearest_slab_atoms_ang": ["C 0.00 1.42 -2.72", "C 0.00 -1.43 -2.72", "C 1.23 -0.72 -2.72", "C 1.23 0.71 -2.72", "C -1.24 0.71 -2.72", "C -1.24 -0.72 -2.72", "C 0.00 2.85 -2.69", "C 0.00 -2.85 -2.70", "C 2.46 -1.43 -2.70", "C 2.46 1.42 -2.70", "C -2.47 1.42 -2.70", "C -2.47 -1.43 -2.70"]}}, "lone_adatom": {"binding_against_the_free_atom_eV": {"r²SCAN+rVV10": 0.81, "PBEsol": 1.77, "rev-vdW-DF2": 1.15}, "in_r²SCAN+rVV10": {"each_atom's_nearest_in_the_slab_ang": ["C 2.24, C 2.25, C 2.25, C 2.26, C 2.26, C 2.26"], "heights_over_the_clean_slab's_highest_atom_but_H_ang": [1.73], "largest_move_of_a_slab_atom_but_H_ang": 0.02, "bader_charge_e": 0.37, "atoms'_Hirshfeld_moments_muB": [2.6], "moment_of_the_cell_muB": 2.7, "work_function_eV": 4.11}}, "free_atom's_unpaired_electrons": {"r²SCAN+rVV10": 3.0, "PBEsol": 3.0, "rev-vdW-DF2": 3.0}, "bulk_metal_cohesive_energy_eV": {"r²SCAN+rVV10": 4.89, "PBEsol": 5.82, "rev-vdW-DF2": 5.17}, "fcc_Co_over_the_hcp_that_is_the_reference_eV": {"r²SCAN+rVV10": -0.04, "PBEsol": 0.02, "rev-vdW-DF2": 0.02}, "clean_slab_in_r²SCAN+rVV10": {"work_function_eV": 4.27}, "run_times": ["relaxations with a learned potential, and not DFT, 6 runs (51 to 52 atoms): 1 to 8 s each on one shared H100.", "search for a cluster's structures on the learned potential PET-MAD-S v1.6.0, 2 runs (51 to 52 atoms): 102 to 195 s each on 8 vCPUs (AMD EPYC).", "search for a cluster's structures on the learned potential PET-OMat-S v1.0.0, 2 runs (51 to 52 atoms): 78 to 105 s each on 8 vCPUs (AMD EPYC, Intel Xeon).", "r²SCAN+rVV10 points of a first look at a cluster, in the DFT code, 8 runs (51 to 52 atoms): 80 to 209 s each on 8 vCPUs (AMD EPYC).", "r²SCAN+rVV10 points of a first look at a cluster (first steps chosen on PET-MAD-S v1.6.0, corrected to them), in the DFT code, 6 runs (51 to 52 atoms): 76 to 162 s each on 8 vCPUs (AMD EPYC).", "r²SCAN+rVV10 points of a first look at a cluster (first steps chosen on PET-OMat-S v1.0.0, corrected to them), in the DFT code, 7 runs (52 atoms): 56 to 173 s each on 8 vCPUs (AMD EPYC).", "r²SCAN+rVV10 points that relax a cluster (first steps chosen on PET-OMat-S v1.0.0, corrected to them), in the DFT code, 3 runs (52 atoms): 128 to 930 s each on 8 vCPUs (AMD EPYC).", "r²SCAN+rVV10 points that relax a cluster, in the DFT code, 3 runs (51 to 52 atoms): 85 to 228 s each on 8 vCPUs (AMD EPYC).", "r²SCAN+rVV10 points that relax a cluster (first steps chosen on PET-MAD-S v1.6.0, corrected to them), in the DFT code, 4 runs (51 to 52 atoms): 155 to 217 s each on 8 vCPUs (AMD EPYC).", "r²SCAN+rVV10 points that relax a cluster, with the search for lower states (first steps chosen on PET-OMat-S v1.0.0, corrected to them), in the DFT code, 2 runs (52 atoms): 494 to 874 s each on 16 vCPUs (AMD EPYC).", "r²SCAN+rVV10 points that relax a cluster, with the search for lower states (first steps chosen on PET-MAD-S v1.6.0, corrected to them), in the DFT code, 2 runs (51 to 52 atoms): 313 to 403 s each on 16 vCPUs (AMD EPYC).", "PBEsol points that relax a cluster, with the search for lower states (first steps chosen on PET-OMat-S v1.0.0, corrected to them), in the DFT code (52 atoms): 289 s on 16 vCPUs (AMD EPYC).", "rev-vdW-DF2 points that relax a cluster, with the search for lower states (first steps chosen on PET-OMat-S v1.0.0, corrected to them), in the DFT code (52 atoms): 666 s on 16 vCPUs (AMD EPYC).", "r²SCAN+rVV10 single points of a cluster lifted off its slab, with the search for lower states, in the DFT code, 2 runs (2 atoms): 221 to 315 s each on 8 vCPUs (AMD EPYC).", "PBEsol points that relax a cluster, with the search for lower states (first steps chosen on PET-MAD-S v1.6.0, corrected to them), in the DFT code (52 atoms): 150 s on 16 vCPUs (AMD EPYC).", "rev-vdW-DF2 points that relax a cluster, with the search for lower states (first steps chosen on PET-MAD-S v1.6.0, corrected to them), in the DFT code (52 atoms): 292 s on 16 vCPUs (AMD EPYC).", "r²SCAN+rVV10 scan of a sheet's lattice constant in the DFT code (2 atoms): 6 s on 8 vCPUs (AMD EPYC).", "r²SCAN+rVV10 relaxation of a clean slab (50 atoms): 83 s on 16 vCPUs (AMD EPYC).", "test of whether clusters break a slab's bonds, on the learned potential PET-MAD-S v1.6.0 (54 atoms): 258 s on 4 vCPUs (AMD EPYC).", "test of whether clusters break a slab's bonds, on the learned potential PET-OMat-S v1.0.0 (54 atoms): 220 s on 4 vCPUs (AMD EPYC).", "drawing of a cluster's random starts, 14 runs (51 to 56 atoms): 2 to 3 s each on 4 vCPUs (AMD EPYC).", "r²SCAN+rVV10 points that relax a cluster, with the search for lower states, in the DFT code (51 atoms): 498 s on 16 vCPUs (AMD EPYC).", "PBEsol scan of a sheet's lattice constant in the DFT code (2 atoms): 5 s on 8 vCPUs (AMD EPYC).", "PBEsol relaxation of a clean slab, 2 runs (50 atoms): 5 to 56 s each on 16 vCPUs (AMD EPYC).", "PBEsol points that relax a cluster, with the search for lower states, in the DFT code (51 atoms): 182 s on 16 vCPUs (AMD EPYC).", "rev-vdW-DF2 scan of a sheet's lattice constant in the DFT code (2 atoms): 8 s on 8 vCPUs (AMD EPYC).", "rev-vdW-DF2 relaxation of a clean slab, 2 runs (50 atoms): 7 to 63 s each on 16 vCPUs (AMD EPYC).", "rev-vdW-DF2 points that relax a cluster, with the search for lower states, in the DFT code (51 atoms): 240 s on 16 vCPUs (AMD EPYC).", "r²SCAN+rVV10 single point of a clean slab, with the search for lower states, in the DFT code (50 atoms): 69 s on 16 vCPUs (AMD EPYC).", "r²SCAN+rVV10 states of a free atom in the DFT code (1 atoms): 152 s on 8 vCPUs (AMD EPYC).", "r²SCAN+rVV10 relaxation of a bulk metal in the DFT code, 2 runs (1 to 2 atoms): 13 to 14 s each on 8 vCPUs (AMD EPYC).", "PBEsol single point of a clean slab, with the search for lower states, in the DFT code (50 atoms): 43 s on 16 vCPUs (AMD EPYC).", "PBEsol states of a free atom in the DFT code (1 atoms): 26 s on 8 vCPUs (AMD EPYC).", "PBEsol relaxation of a bulk metal in the DFT code, 2 runs (1 to 2 atoms): 9 to 10 s each on 8 vCPUs (AMD EPYC).", "rev-vdW-DF2 single point of a clean slab, with the search for lower states, in the DFT code (50 atoms): 51 s on 16 vCPUs (AMD EPYC).", "rev-vdW-DF2 states of a free atom in the DFT code (1 atoms): 109 s on 8 vCPUs (AMD EPYC).", "rev-vdW-DF2 relaxation of a bulk metal in the DFT code, 2 runs (1 to 2 atoms): 8 to 12 s each on 8 vCPUs (AMD EPYC)."]}